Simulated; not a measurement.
{"formula": "MgP2", "space_group": "Cmce", "property": "band gap", "method": {"name": "HSE06, without phonons or spin–orbit coupling, but for the values that name the coupling", "program": "dft", "known_error": "In our tests on 150 semiconductors to which it gave 1 to 4 eV, HSE06 missed the measured gap by 0.3 eV on average, and was up to about 1 eV too narrow in ionic ones."}, "notes": ["Coordinates of k are in the reciprocal axes of the conventional cell."], "caution": "The crystal's structure or ground state is in some doubt; see the notes after the results.", "values": {"band_gap_eV": 1.3, "gap_type": "direct", "valence_top_at": "zone-boundary point k = (0, 1, 0)", "conduction_bottom_at": "zone-boundary point k = (0, 1, 0)", "least_direct_gap_eV": 1.3, "band_gap_with_spin_orbit_eV": 1.3}, "structure": {"cell": {"a": 7.445, "b": 8.331, "c": 10.891}, "sites": [["Mg", "4a", 0, 0, 0], ["Mg", "8f", 0, 0.1859, 0.357], ["P", "8f", 0, 0.2212, 0.6141], ["P", "16g", 0.2303, 0.0632, 0.6501]], "relaxed_in": "r²SCAN", "starting_structure": "a guess, made by putting other elements into another crystal's structure, and relaxing or resizing it with learned potentials"}, "ground_state": {"method": "r²SCAN", "program": "dft", "energy_above_hull_meV_per_atom": 66, "band_gap_eV": 0.98, "magnetic_order": "none"}, "notes_on_the_results": {"notes": ["Spin–orbit coupling doesn't change the gap in r²SCAN on this structure, and so is taken not to change HSE06's.", "The remaining notes are on the crystal's structure and ground state.", "Another structure of this formula, one built by analogy with a form of ZnP₂, in space group P4_32_12, lies 5 meV per atom below the crystal."]}, "run_times": {"this_property": ["HSE06 single point with band energies (18 atoms, 75 k-points, bands at 2 k-points): 39 s on 16 vCPUs (AMD EPYC).", "r²SCAN+SOC single point with band energies (18 atoms, 48 k-points, with a search for the band edges over many further k-points): 13 s on 16 vCPUs (AMD EPYC).", "Together these used 14 vCPU-minutes.", "Of these, the runs added for a study of the band edges with spin–orbit coupling (methods run: r²SCAN+SOC) used 3.5 vCPU-minutes.", "A calculation may also rest on runs that weren't added for it."]}}